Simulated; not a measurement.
{"series": "Thermal ALD from Ru(Me-amd)2(CO)2 and Al(CH3)3 and then H2", "what_changes": "the film or its face", "about": "These values are gathered from the members' own records, and the series may have further members that aren't given here. A pair of members is compared in the methods that have both. The methods disagree on it if two put it in opposite orders, each by more than any stated margin, and it's otherwise too close to tell if one is within that margin. Signs are counted likewise. A percentage is null where the mean size is within the margin. Agreement between methods doesn't show that they're right.", "quantities": [{"quantity": "the lowest temperature at which one dose of the precursor by itself leaves a C atom a nm² in broken ligands, in K", "methods_and_checks": ["Our own mean-field simulations of thermal ALD on one face of the film, every 25 °C from 50 to 650 °C, with rate constants from plane-wave DFT: rev-vdW-DF2's structures and vibrations, and each functional's single points. Doses are 10 Pa of the precursor for 2 s and 100 Pa of each co-reactant for 10 s. optB88-vdW is close kin to rev-vdW-DF2, and RPBE has no dispersion, which can give a molecule a false barrier to landing. The model has only the film's own surface and buries free carbon only where a quantity says so, so it can miss the decomposition that ends a real window. It assumes that by-products never return, so that an uphill cycle can run, that a dose of Si or B limits itself, and that just one layer of a compound film can react in a cycle, and mixes freely. It also assumes that H and a co-reactant's own species don't crowd the precursor's, though in DFT's layers they do. Many windows rest on that, so a note gives rev-vdW-DF2's value with shared crowding where it differs. Each cycle has its own list of steps, whose choice can change a carbon-bearing precursor's growth hundreds of times, and decide whether there is any. A full layer can jam, since a step's products need their whole size in it, which can give a false lack of growth. Growth can be very sensitive to those sizes: making one residue 7% smaller cut one cycle's a hundredfold, and giving fragments that differ only in H their own sizes, in place of one, moved some onsets by over 200 K, in several functionals alike. Growth counts as the film's where it's near its composition, the precursor doesn't go on depositing with its residues, and no one foreign solid stays favoured, with over one atom a nm² of its foreign elements on the face, through all the doses (in unlimited growth, the precursor's) of the last cycle, or of most of the last ones where they swing. One usually is after some dose, so a real film may be impure. Growth doesn't count as self-limited where a longer dose of the precursor, or of a co-reactant with Al or Zn, was found to raise the deposit steeply, to several layers. All four functionals put every checked deposition from a halide, a carbonyl or RuO4 too far uphill, by about half of its enthalpy's mean size, so a lack of growth, or etching, may be false even where they agree. This model missed our pass mark against published processes (70% of each outcome right, and temperatures within 50 K, better than guessing their median and 75% in order). So did an earlier version, whose cases guided its changes. It ran at its own doses, on flat faces, and is fitted to no case, but wasn't built blind to any. Growth counted, self-limited or not, at any temperature that the paper tried, unless one foreign solid stayed favoured. The figures are rev-vdW-DF2's. Its new cases are too few for a pass. Of 6 processes that grew the metal, it grew it in 3, but all of those are just old cases with one more dose. In 6 that grew an oxide or a nitride, it grew no metal, but nothing else either. For 7 precursors, its temperatures of decomposition were a mean 219 K from the published ones (42% of the absolute temperature; +162 K with its sign), or 120 K (23%; +40 K) if their carbon can become graphite, against 85 K for guessing their median. Many of the published ones are only upper bounds, and one is disputed. On the old cases, which are no test of the changes, it grew the metal in 19 of the 24 that did (RPBE in 4, and rev-vdW-DF2 in 2 if every adsorbate crowds every other), and wrongly in 3 of the 11 that didn't. It was off by 78 K (16%; +58 K) in 18 lowest reported temperatures of growth, against 47 K for guessing, and by 267 K (50%; +255 K) in 8 of decomposition, or 126 K (24%; +37 K) with graphite, against 86 K. Temperatures outside 50 to 650 °C count as those ends, and without graphite 9 of the 15 precursors didn't decompose below 650 °C. Most of the processes that grew the metal burn the ligands of Ru, Rh or Ir, and none confirms the model's growth from a chloride, or of a silicide or an aluminide. The model also missed our pass mark on published processes for Co, Cu, Ni, Pt, W and four nitrides, with no silicide or aluminide among them. They were listed beforehand, but the model was then changed after runs on closely related cycles, and a few weren't calculated. In rev-vdW-DF2 it grew the metal in 13 of 15 that did (7 if every adsorbate crowds every other, and 4 in RPBE), though two of those were only a Cu precursor's own decomposition. The count stayed at 13 until more of nitrogen's steps were added, which made it 14, but that came after these results had been seen, so the gain is no test. It grew the metal in just 2 of 12 more that had been set aside as poorer tests. It grew a conducting nitride in 2 of 10 that did, and only from 450 °C. Of 28 that gave an oxide, another nitride or nothing, it wrongly grew the conductor in 11 (4 with that crowding), and nothing in 14. With O₂ or O₃ as the only co-reactant, all 12 processes of Co, Cu, Ni and W really gave oxides, but it gave the metal in 7. It was off by a mean 122 K (23% of the absolute temperature; +89 K with its sign) in 11 lowest reported temperatures of growth, most of all on the nitrides, against 79 K for guessing their median. In 11 temperatures of decomposition, many only bounds and none on Cu or Ni, it was off by 264 K (51%; +264 K), or 135 K (26%; +84 K) with graphite, against 66 K. Those figures count as 650 °C the 2 that didn't grow below that, and the 7 that didn't decompose (1 with graphite)."], "members": [{"member": "RuAl(100)", "note": "None up to 923 K in RPBE. Its outcome depends on steps whose tops weren't found. Any metal from the precursor by itself grows at this compound face's rates, though it would soon cover the face, so such growth may be false. As the precursor lands, a ligand already lets go of much of its hold on the metal, so its binding includes that, and its first barriers aren't those of the whole molecule. Whether a search finds such a form is partly chance, and can make similar precursors' binding differ by over 2 eV. The precursor's carbon has no sink in the model's main runs, so any that stays shuts the face, and limits the growth by assumption. A lack of deposition by the precursor alone, or a window's upper end, is therefore no sign that it's stable. In the other limit, if its carbon can also become graphite with no barrier, which may be too easy, the precursor alone first goes on depositing at 400 °C in rev-vdW-DF2. Only bare C atoms and chains become graphite, so any other fragments can jam the face, and delay that by over 100 K.", "rev-vdW-DF2": 523.0, "r²SCAN+rVV10": 573.0, "optB88-vdW": 548.0}, {"member": "RuAl(110)", "note": "Perhaps lower in rev-vdW-DF2, r²SCAN+rVV10, optB88-vdW and RPBE. As the precursor lands, a ligand already lets go of much of its hold on the metal, so its binding includes that, and its first barriers aren't those of the whole molecule. Whether a search finds such a form is partly chance, and can make similar precursors' binding differ by over 2 eV. The precursor's carbon has no sink in the model's main runs, so any that stays shuts the face, and limits the growth by assumption. A lack of deposition by the precursor alone, or a window's upper end, is therefore no sign that it's stable. In the other limit, if its carbon can also become graphite with no barrier, which may be too easy, the precursor alone first goes on depositing at 200 °C in rev-vdW-DF2. Only bare C atoms and chains become graphite, so any other fragments can jam the face, and delay that by over 100 K.", "rev-vdW-DF2": 323.0, "r²SCAN+rVV10": 323.0, "optB88-vdW": 323.0, "RPBE": 323.0}], "agreement": {"margin": 25.0, "all methods but RPBE": {"on_each_member's_sign": {"agree": 2, "disagree": 0}, "on_each_pair's_order": {"agree": 1, "disagree": 0}}, "all methods": {"on_each_member's_sign": {"agree": 2, "disagree": 0}, "on_each_pair's_order": {"agree": 1, "disagree": 0}}, "r²SCAN+rVV10 against rev-vdW-DF2": {"on_each_member's_sign": {"agree": 2, "disagree": 0}, "on_each_pair's_order": {"agree": 1, "disagree": 0}, "mean_difference": 25.0, "mean_absolute_difference_as_percent_of_the_mean_size": 5.9, "mean_absolute_difference_in_changes_between_members_as_percent_of_their_mean_size": 25.0}, "optB88-vdW against rev-vdW-DF2": {"on_each_member's_sign": {"agree": 2, "disagree": 0}, "on_each_pair's_order": {"agree": 1, "disagree": 0}, "mean_difference": 12.5, "mean_absolute_difference_as_percent_of_the_mean_size": 3.0, "mean_absolute_difference_in_changes_between_members_as_percent_of_their_mean_size": 12.5}}}, {"quantity": "the lowest temperature at which the precursor by itself goes on depositing if its carbon can also become graphite with no barrier, in K", "methods_and_checks": ["Our own mean-field simulations of thermal ALD on one face of the film, every 25 °C from 50 to 650 °C, with rate constants from plane-wave DFT: rev-vdW-DF2's structures and vibrations, and each functional's single points. Doses are 10 Pa of the precursor for 2 s and 100 Pa of each co-reactant for 10 s. optB88-vdW is close kin to rev-vdW-DF2, and RPBE has no dispersion, which can give a molecule a false barrier to landing. The model has only the film's own surface and buries free carbon only where a quantity says so, so it can miss the decomposition that ends a real window. It assumes that by-products never return, so that an uphill cycle can run, that a dose of Si or B limits itself, and that just one layer of a compound film can react in a cycle, and mixes freely. It also assumes that H and a co-reactant's own species don't crowd the precursor's, though in DFT's layers they do. Many windows rest on that, so a note gives rev-vdW-DF2's value with shared crowding where it differs. Each cycle has its own list of steps, whose choice can change a carbon-bearing precursor's growth hundreds of times, and decide whether there is any. A full layer can jam, since a step's products need their whole size in it, which can give a false lack of growth. Growth can be very sensitive to those sizes: making one residue 7% smaller cut one cycle's a hundredfold, and giving fragments that differ only in H their own sizes, in place of one, moved some onsets by over 200 K, in several functionals alike. Growth counts as the film's where it's near its composition, the precursor doesn't go on depositing with its residues, and no one foreign solid stays favoured, with over one atom a nm² of its foreign elements on the face, through all the doses (in unlimited growth, the precursor's) of the last cycle, or of most of the last ones where they swing. One usually is after some dose, so a real film may be impure. Growth doesn't count as self-limited where a longer dose of the precursor, or of a co-reactant with Al or Zn, was found to raise the deposit steeply, to several layers. All four functionals put every checked deposition from a halide, a carbonyl or RuO4 too far uphill, by about half of its enthalpy's mean size, so a lack of growth, or etching, may be false even where they agree. This model missed our pass mark against published processes (70% of each outcome right, and temperatures within 50 K, better than guessing their median and 75% in order). So did an earlier version, whose cases guided its changes. It ran at its own doses, on flat faces, and is fitted to no case, but wasn't built blind to any. Growth counted, self-limited or not, at any temperature that the paper tried, unless one foreign solid stayed favoured. The figures are rev-vdW-DF2's. Its new cases are too few for a pass. Of 6 processes that grew the metal, it grew it in 3, but all of those are just old cases with one more dose. In 6 that grew an oxide or a nitride, it grew no metal, but nothing else either. For 7 precursors, its temperatures of decomposition were a mean 219 K from the published ones (42% of the absolute temperature; +162 K with its sign), or 120 K (23%; +40 K) if their carbon can become graphite, against 85 K for guessing their median. Many of the published ones are only upper bounds, and one is disputed. On the old cases, which are no test of the changes, it grew the metal in 19 of the 24 that did (RPBE in 4, and rev-vdW-DF2 in 2 if every adsorbate crowds every other), and wrongly in 3 of the 11 that didn't. It was off by 78 K (16%; +58 K) in 18 lowest reported temperatures of growth, against 47 K for guessing, and by 267 K (50%; +255 K) in 8 of decomposition, or 126 K (24%; +37 K) with graphite, against 86 K. Temperatures outside 50 to 650 °C count as those ends, and without graphite 9 of the 15 precursors didn't decompose below 650 °C. Most of the processes that grew the metal burn the ligands of Ru, Rh or Ir, and none confirms the model's growth from a chloride, or of a silicide or an aluminide. The model also missed our pass mark on published processes for Co, Cu, Ni, Pt, W and four nitrides, with no silicide or aluminide among them. They were listed beforehand, but the model was then changed after runs on closely related cycles, and a few weren't calculated. In rev-vdW-DF2 it grew the metal in 13 of 15 that did (7 if every adsorbate crowds every other, and 4 in RPBE), though two of those were only a Cu precursor's own decomposition. The count stayed at 13 until more of nitrogen's steps were added, which made it 14, but that came after these results had been seen, so the gain is no test. It grew the metal in just 2 of 12 more that had been set aside as poorer tests. It grew a conducting nitride in 2 of 10 that did, and only from 450 °C. Of 28 that gave an oxide, another nitride or nothing, it wrongly grew the conductor in 11 (4 with that crowding), and nothing in 14. With O₂ or O₃ as the only co-reactant, all 12 processes of Co, Cu, Ni and W really gave oxides, but it gave the metal in 7. It was off by a mean 122 K (23% of the absolute temperature; +89 K with its sign) in 11 lowest reported temperatures of growth, most of all on the nitrides, against 79 K for guessing their median. In 11 temperatures of decomposition, many only bounds and none on Cu or Ni, it was off by 264 K (51%; +264 K), or 135 K (26%; +84 K) with graphite, against 66 K. Those figures count as 650 °C the 2 that didn't grow below that, and the 7 that didn't decompose (1 with graphite)."], "members": [{"member": "RuAl(100)", "note": "No temperature can be given in RPBE. Its outcome depends on steps whose tops weren't found. Any metal from the precursor by itself grows at this compound face's rates, though it would soon cover the face, so such growth may be false. As the precursor lands, a ligand already lets go of much of its hold on the metal, so its binding includes that, and its first barriers aren't those of the whole molecule. Whether a search finds such a form is partly chance, and can make similar precursors' binding differ by over 2 eV. The precursor's carbon has no sink in the model's main runs, so any that stays shuts the face, and limits the growth by assumption. A lack of deposition by the precursor alone, or a window's upper end, is therefore no sign that it's stable. In the other limit, if its carbon can also become graphite with no barrier, which may be too easy, the precursor alone first goes on depositing at 400 °C in rev-vdW-DF2. Only bare C atoms and chains become graphite, so any other fragments can jam the face, and delay that by over 100 K.", "rev-vdW-DF2": 673.0, "r²SCAN+rVV10": 723.0, "optB88-vdW": 698.0}, {"member": "RuAl(110)", "note": "No temperature can be given in RPBE. As the precursor lands, a ligand already lets go of much of its hold on the metal, so its binding includes that, and its first barriers aren't those of the whole molecule. Whether a search finds such a form is partly chance, and can make similar precursors' binding differ by over 2 eV. The precursor's carbon has no sink in the model's main runs, so any that stays shuts the face, and limits the growth by assumption. A lack of deposition by the precursor alone, or a window's upper end, is therefore no sign that it's stable. In the other limit, if its carbon can also become graphite with no barrier, which may be too easy, the precursor alone first goes on depositing at 200 °C in rev-vdW-DF2. Only bare C atoms and chains become graphite, so any other fragments can jam the face, and delay that by over 100 K.", "rev-vdW-DF2": 473.0, "r²SCAN+rVV10": 498.0, "optB88-vdW": 473.0}], "agreement": {"margin": 25.0, "all methods": {"on_each_member's_sign": {"agree": 2, "disagree": 0}, "on_each_pair's_order": {"agree": 1, "disagree": 0}}, "r²SCAN+rVV10 against rev-vdW-DF2": {"on_each_member's_sign": {"agree": 2, "disagree": 0}, "on_each_pair's_order": {"agree": 1, "disagree": 0}, "mean_difference": 37.5, "mean_absolute_difference_as_percent_of_the_mean_size": 6.5, "mean_absolute_difference_in_changes_between_members_as_percent_of_their_mean_size": 12.5}, "optB88-vdW against rev-vdW-DF2": {"on_each_member's_sign": {"agree": 2, "disagree": 0}, "on_each_pair's_order": {"agree": 1, "disagree": 0}, "mean_difference": 12.5, "mean_absolute_difference_as_percent_of_the_mean_size": 2.2, "mean_absolute_difference_in_changes_between_members_as_percent_of_their_mean_size": 12.5}}}, {"quantity": "the width of the film's window of self-limited growth up to 400 °C, in K (25 for each temperature in it)", "methods_and_checks": ["Our own mean-field simulations of thermal ALD on one face of the film, every 25 °C from 50 to 650 °C, with rate constants from plane-wave DFT: rev-vdW-DF2's structures and vibrations, and each functional's single points. Doses are 10 Pa of the precursor for 2 s and 100 Pa of each co-reactant for 10 s. optB88-vdW is close kin to rev-vdW-DF2, and RPBE has no dispersion, which can give a molecule a false barrier to landing. The model has only the film's own surface and buries free carbon only where a quantity says so, so it can miss the decomposition that ends a real window. It assumes that by-products never return, so that an uphill cycle can run, that a dose of Si or B limits itself, and that just one layer of a compound film can react in a cycle, and mixes freely. It also assumes that H and a co-reactant's own species don't crowd the precursor's, though in DFT's layers they do. Many windows rest on that, so a note gives rev-vdW-DF2's value with shared crowding where it differs. Each cycle has its own list of steps, whose choice can change a carbon-bearing precursor's growth hundreds of times, and decide whether there is any. A full layer can jam, since a step's products need their whole size in it, which can give a false lack of growth. Growth can be very sensitive to those sizes: making one residue 7% smaller cut one cycle's a hundredfold, and giving fragments that differ only in H their own sizes, in place of one, moved some onsets by over 200 K, in several functionals alike. Growth counts as the film's where it's near its composition, the precursor doesn't go on depositing with its residues, and no one foreign solid stays favoured, with over one atom a nm² of its foreign elements on the face, through all the doses (in unlimited growth, the precursor's) of the last cycle, or of most of the last ones where they swing. One usually is after some dose, so a real film may be impure. Growth doesn't count as self-limited where a longer dose of the precursor, or of a co-reactant with Al or Zn, was found to raise the deposit steeply, to several layers. All four functionals put every checked deposition from a halide, a carbonyl or RuO4 too far uphill, by about half of its enthalpy's mean size, so a lack of growth, or etching, may be false even where they agree. This model missed our pass mark against published processes (70% of each outcome right, and temperatures within 50 K, better than guessing their median and 75% in order). So did an earlier version, whose cases guided its changes. It ran at its own doses, on flat faces, and is fitted to no case, but wasn't built blind to any. Growth counted, self-limited or not, at any temperature that the paper tried, unless one foreign solid stayed favoured. The figures are rev-vdW-DF2's. Its new cases are too few for a pass. Of 6 processes that grew the metal, it grew it in 3, but all of those are just old cases with one more dose. In 6 that grew an oxide or a nitride, it grew no metal, but nothing else either. For 7 precursors, its temperatures of decomposition were a mean 219 K from the published ones (42% of the absolute temperature; +162 K with its sign), or 120 K (23%; +40 K) if their carbon can become graphite, against 85 K for guessing their median. Many of the published ones are only upper bounds, and one is disputed. On the old cases, which are no test of the changes, it grew the metal in 19 of the 24 that did (RPBE in 4, and rev-vdW-DF2 in 2 if every adsorbate crowds every other), and wrongly in 3 of the 11 that didn't. It was off by 78 K (16%; +58 K) in 18 lowest reported temperatures of growth, against 47 K for guessing, and by 267 K (50%; +255 K) in 8 of decomposition, or 126 K (24%; +37 K) with graphite, against 86 K. Temperatures outside 50 to 650 °C count as those ends, and without graphite 9 of the 15 precursors didn't decompose below 650 °C. Most of the processes that grew the metal burn the ligands of Ru, Rh or Ir, and none confirms the model's growth from a chloride, or of a silicide or an aluminide. The model also missed our pass mark on published processes for Co, Cu, Ni, Pt, W and four nitrides, with no silicide or aluminide among them. They were listed beforehand, but the model was then changed after runs on closely related cycles, and a few weren't calculated. In rev-vdW-DF2 it grew the metal in 13 of 15 that did (7 if every adsorbate crowds every other, and 4 in RPBE), though two of those were only a Cu precursor's own decomposition. The count stayed at 13 until more of nitrogen's steps were added, which made it 14, but that came after these results had been seen, so the gain is no test. It grew the metal in just 2 of 12 more that had been set aside as poorer tests. It grew a conducting nitride in 2 of 10 that did, and only from 450 °C. Of 28 that gave an oxide, another nitride or nothing, it wrongly grew the conductor in 11 (4 with that crowding), and nothing in 14. With O₂ or O₃ as the only co-reactant, all 12 processes of Co, Cu, Ni and W really gave oxides, but it gave the metal in 7. It was off by a mean 122 K (23% of the absolute temperature; +89 K with its sign) in 11 lowest reported temperatures of growth, most of all on the nitrides, against 79 K for guessing their median. In 11 temperatures of decomposition, many only bounds and none on Cu or Ni, it was off by 264 K (51%; +264 K), or 135 K (26%; +84 K) with graphite, against 66 K. Those figures count as 650 °C the 2 that didn't grow below that, and the 7 that didn't decompose (1 with graphite)."], "members": [{"member": "RuAl(100)", "note": "Its outcome depends on steps whose tops weren't found. Any metal from the precursor by itself grows at this compound face's rates, though it would soon cover the face, so such growth may be false. As the precursor lands, a ligand already lets go of much of its hold on the metal, so its binding includes that, and its first barriers aren't those of the whole molecule. Whether a search finds such a form is partly chance, and can make similar precursors' binding differ by over 2 eV. The precursor's carbon has no sink in the model's main runs, so any that stays shuts the face, and limits the growth by assumption. A lack of deposition by the precursor alone, or a window's upper end, is therefore no sign that it's stable. In the other limit, if its carbon can also become graphite with no barrier, which may be too easy, the precursor alone first goes on depositing at 400 °C in rev-vdW-DF2. Only bare C atoms and chains become graphite, so any other fragments can jam the face, and delay that by over 100 K.", "rev-vdW-DF2": 0.0, "r²SCAN+rVV10": 0.0, "optB88-vdW": 0.0, "RPBE": 0.0}, {"member": "RuAl(110)", "note": "With shared crowding, 100 K. As the precursor lands, a ligand already lets go of much of its hold on the metal, so its binding includes that, and its first barriers aren't those of the whole molecule. Whether a search finds such a form is partly chance, and can make similar precursors' binding differ by over 2 eV. The precursor's carbon has no sink in the model's main runs, so any that stays shuts the face, and limits the growth by assumption. A lack of deposition by the precursor alone, or a window's upper end, is therefore no sign that it's stable. In the other limit, if its carbon can also become graphite with no barrier, which may be too easy, the precursor alone first goes on depositing at 200 °C in rev-vdW-DF2. Only bare C atoms and chains become graphite, so any other fragments can jam the face, and delay that by over 100 K. At 200 °C in r²SCAN+rVV10 the cycles don't settle, but swing, and their mean is given. Such swings need the model's uniform layer, and may not be real.", "rev-vdW-DF2": 0.0, "r²SCAN+rVV10": 0.0, "optB88-vdW": 0.0, "RPBE": 0.0}], "agreement": {"margin": 25.0, "all methods but RPBE": {"on_each_member's_sign": {"agree": 0, "disagree": 0, "too_close_to_tell": 2}, "on_each_pair's_order": {"agree": 0, "disagree": 0, "too_close_to_tell": 1}}, "all methods": {"on_each_member's_sign": {"agree": 0, "disagree": 0, "too_close_to_tell": 2}, "on_each_pair's_order": {"agree": 0, "disagree": 0, "too_close_to_tell": 1}}, "r²SCAN+rVV10 against rev-vdW-DF2": {"on_each_member's_sign": {"agree": 0, "disagree": 0, "too_close_to_tell": 2}, "on_each_pair's_order": {"agree": 0, "disagree": 0, "too_close_to_tell": 1}, "mean_difference": 0.0, "mean_absolute_difference_as_percent_of_the_mean_size": null, "mean_absolute_difference_in_changes_between_members_as_percent_of_their_mean_size": null}, "optB88-vdW against rev-vdW-DF2": {"on_each_member's_sign": {"agree": 0, "disagree": 0, "too_close_to_tell": 2}, "on_each_pair's_order": {"agree": 0, "disagree": 0, "too_close_to_tell": 1}, "mean_difference": 0.0, "mean_absolute_difference_as_percent_of_the_mean_size": null, "mean_absolute_difference_in_changes_between_members_as_percent_of_their_mean_size": null}, "RPBE against rev-vdW-DF2": {"on_each_member's_sign": {"agree": 0, "disagree": 0, "too_close_to_tell": 2}, "on_each_pair's_order": {"agree": 0, "disagree": 0, "too_close_to_tell": 1}, "mean_difference": 0.0, "mean_absolute_difference_as_percent_of_the_mean_size": null, "mean_absolute_difference_in_changes_between_members_as_percent_of_their_mean_size": null}}}]}